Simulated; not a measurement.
{"series": "On β-PbF₂(111), one Pb atom takes one NH₃ after another", "what_changes": "their number", "about": "These values are gathered from the members' own records, and the series may have further members that aren't given here. A pair of members is compared in the methods that have both. The methods disagree on it if two put it in opposite orders, each by more than any stated margin, and it's otherwise too close to tell if one is within that margin. Signs are counted likewise. A percentage is null where the mean size is within the margin. Agreement between methods doesn't show that they're right.", "quantities": [{"quantity": "the energy to take up the last ligand, in eV", "methods_and_checks": ["A model of a step in thermal atomic layer etching. Materials and reagents are varied systematically, so this pair needn't be a known or workable etch. Each value is the energy of its equation's right side less the left, so a large positive one is a very unfavourable step. What isn't in square brackets is a gas. Each gas is the one written molecule, though some would condense or form dimers, as those of Al and Ga do strongly. Plane-wave PAW DFT, with no zero-point terms. Learned potentials proposed the structures, r²SCAN+rVV10 converged them, and any other method is a single point on those. RPBE has no dispersion term, so can put a state that dispersion binds, as it does a large adsorbed molecule, far too high. This sort of step hasn't been checked against measurements on surfaces. With two or more ligands on the atom, one search alone can miss a far lower form. "], "members": [{"member": "1", "note": "[surface] + NH₃ → [Pb with 1 NH₃]. The whole face can rebuild to a lower form. Its own record lists a doubt.", "r²SCAN+rVV10": -0.57, "HSE06-D3(BJ)": -0.58, "rev-vdW-DF2": -0.55, "RPBE": -0.36, "ωB97M-V": -0.53}, {"member": "2", "note": "[Pb with 1 NH₃] + NH₃ → [Pb with 2 NH₃]. The whole face can rebuild to a lower form. Its own record lists a doubt.", "r²SCAN+rVV10": -0.35, "HSE06-D3(BJ)": -0.33, "rev-vdW-DF2": -0.26, "RPBE": 0.09, "ωB97M-V": -0.31}], "agreement": {"margin": 0.03, "all methods but RPBE": {"on_each_member's_sign": {"agree": 2, "disagree": 0}, "on_each_pair's_order": {"agree": 1, "disagree": 0}}, "all methods": {"on_each_member's_sign": {"agree": 1, "disagree": 1}, "on_each_pair's_order": {"agree": 1, "disagree": 0}}, "HSE06-D3(BJ) against r²SCAN+rVV10": {"on_each_member's_sign": {"agree": 2, "disagree": 0}, "on_each_pair's_order": {"agree": 1, "disagree": 0}, "mean_difference": 0.005, "mean_absolute_difference_as_percent_of_the_mean_size": 3.3, "mean_absolute_difference_in_changes_between_members_as_percent_of_their_mean_size": 13.6}, "rev-vdW-DF2 against r²SCAN+rVV10": {"on_each_member's_sign": {"agree": 2, "disagree": 0}, "on_each_pair's_order": {"agree": 1, "disagree": 0}, "mean_difference": 0.055, "mean_absolute_difference_as_percent_of_the_mean_size": 12.0, "mean_absolute_difference_in_changes_between_members_as_percent_of_their_mean_size": 31.8}, "ωB97M-V against r²SCAN+rVV10": {"on_each_member's_sign": {"agree": 2, "disagree": 0}, "on_each_pair's_order": {"agree": 1, "disagree": 0}, "mean_difference": 0.04, "mean_absolute_difference_as_percent_of_the_mean_size": 8.7, "mean_absolute_difference_in_changes_between_members_as_percent_of_their_mean_size": 0.0}, "RPBE against r²SCAN+rVV10": {"on_each_member's_sign": {"agree": 1, "disagree": 1}, "on_each_pair's_order": {"agree": 1, "disagree": 0}, "mean_difference": 0.325, "mean_absolute_difference_as_percent_of_the_mean_size": 70.7, "mean_absolute_difference_in_changes_between_members_as_percent_of_their_mean_size": 104.5}}}, {"quantity": "the energy for the atom to leave with its ligands, in eV", "methods_and_checks": ["A model of a step in thermal atomic layer etching. Materials and reagents are varied systematically, so this pair needn't be a known or workable etch. Each value is the energy of its equation's right side less the left, so a large positive one is a very unfavourable step. What isn't in square brackets is a gas. Each gas is the one written molecule, though some would condense or form dimers, as those of Al and Ga do strongly. Plane-wave PAW DFT, with no zero-point terms. Learned potentials proposed the structures, r²SCAN+rVV10 converged them, and any other method is a single point on those. RPBE has no dispersion term, so can put a state that dispersion binds, as it does a large adsorbed molecule, far too high. This sort of step hasn't been checked against measurements on surfaces. With two or more ligands on the atom, one search alone can miss a far lower form. "], "members": [{"member": "1", "note": "[Pb with 1 NH₃] → [vacancy] + PbF₂(NH₃). The whole face can rebuild to a lower form. Its own record lists a doubt.", "r²SCAN+rVV10": 2.42, "HSE06-D3(BJ)": 2.87, "rev-vdW-DF2": 2.99, "RPBE": 2.65, "ωB97M-V": 2.5}, {"member": "2", "note": "[Pb with 2 NH₃] → [vacancy] + PbF₂(NH₃)₂. The whole face can rebuild to a lower form. Its own record lists a doubt.", "r²SCAN+rVV10": 2.1, "HSE06-D3(BJ)": 2.59, "rev-vdW-DF2": 2.66, "RPBE": 2.19, "ωB97M-V": 2.17}], "agreement": {"margin": 0.03, "all methods but RPBE": {"on_each_member's_sign": {"agree": 2, "disagree": 0}, "on_each_pair's_order": {"agree": 1, "disagree": 0}}, "all methods": {"on_each_member's_sign": {"agree": 2, "disagree": 0}, "on_each_pair's_order": {"agree": 1, "disagree": 0}}, "HSE06-D3(BJ) against r²SCAN+rVV10": {"on_each_member's_sign": {"agree": 2, "disagree": 0}, "on_each_pair's_order": {"agree": 1, "disagree": 0}, "mean_difference": 0.47, "mean_absolute_difference_as_percent_of_the_mean_size": 20.8, "mean_absolute_difference_in_changes_between_members_as_percent_of_their_mean_size": 12.5}, "rev-vdW-DF2 against r²SCAN+rVV10": {"on_each_member's_sign": {"agree": 2, "disagree": 0}, "on_each_pair's_order": {"agree": 1, "disagree": 0}, "mean_difference": 0.565, "mean_absolute_difference_as_percent_of_the_mean_size": 25.0, "mean_absolute_difference_in_changes_between_members_as_percent_of_their_mean_size": 3.1}, "ωB97M-V against r²SCAN+rVV10": {"on_each_member's_sign": {"agree": 2, "disagree": 0}, "on_each_pair's_order": {"agree": 1, "disagree": 0}, "mean_difference": 0.075, "mean_absolute_difference_as_percent_of_the_mean_size": 3.3, "mean_absolute_difference_in_changes_between_members_as_percent_of_their_mean_size": 3.1}, "RPBE against r²SCAN+rVV10": {"on_each_member's_sign": {"agree": 2, "disagree": 0}, "on_each_pair's_order": {"agree": 1, "disagree": 0}, "mean_difference": 0.16, "mean_absolute_difference_as_percent_of_the_mean_size": 7.1, "mean_absolute_difference_in_changes_between_members_as_percent_of_their_mean_size": 43.8}}}, {"quantity": "the energy of the whole removal from this site, in eV", "methods_and_checks": ["A model of a step in thermal atomic layer etching. Materials and reagents are varied systematically, so this pair needn't be a known or workable etch. Each value is the energy of its equation's right side less the left, so a large positive one is a very unfavourable step. What isn't in square brackets is a gas. Each gas is the one written molecule, though some would condense or form dimers, as those of Al and Ga do strongly. Plane-wave PAW DFT, with no zero-point terms. Learned potentials proposed the structures, r²SCAN+rVV10 converged them, and any other method is a single point on those. RPBE has no dispersion term, so can put a state that dispersion binds, as it does a large adsorbed molecule, far too high. This sort of step hasn't been checked against measurements on surfaces. With two or more ligands on the atom, one search alone can miss a far lower form. "], "members": [{"member": "1", "note": "[surface] + NH₃ → [vacancy] + PbF₂(NH₃). The whole face can rebuild to a lower form. Its own record lists a doubt.", "r²SCAN+rVV10": 1.85, "HSE06-D3(BJ)": 2.29, "rev-vdW-DF2": 2.44, "RPBE": 2.3, "ωB97M-V": 1.97}, {"member": "2", "note": "[surface] + 2 NH₃ → [vacancy] + PbF₂(NH₃)₂. The whole face can rebuild to a lower form. Its own record lists a doubt.", "r²SCAN+rVV10": 1.18, "HSE06-D3(BJ)": 1.68, "rev-vdW-DF2": 1.85, "RPBE": 1.92, "ωB97M-V": 1.33}], "agreement": {"margin": 0.03, "all methods but RPBE": {"on_each_member's_sign": {"agree": 2, "disagree": 0}, "on_each_pair's_order": {"agree": 1, "disagree": 0}}, "all methods": {"on_each_member's_sign": {"agree": 2, "disagree": 0}, "on_each_pair's_order": {"agree": 1, "disagree": 0}}, "HSE06-D3(BJ) against r²SCAN+rVV10": {"on_each_member's_sign": {"agree": 2, "disagree": 0}, "on_each_pair's_order": {"agree": 1, "disagree": 0}, "mean_difference": 0.47, "mean_absolute_difference_as_percent_of_the_mean_size": 31.0, "mean_absolute_difference_in_changes_between_members_as_percent_of_their_mean_size": 9.0}, "rev-vdW-DF2 against r²SCAN+rVV10": {"on_each_member's_sign": {"agree": 2, "disagree": 0}, "on_each_pair's_order": {"agree": 1, "disagree": 0}, "mean_difference": 0.63, "mean_absolute_difference_as_percent_of_the_mean_size": 41.6, "mean_absolute_difference_in_changes_between_members_as_percent_of_their_mean_size": 11.9}, "ωB97M-V against r²SCAN+rVV10": {"on_each_member's_sign": {"agree": 2, "disagree": 0}, "on_each_pair's_order": {"agree": 1, "disagree": 0}, "mean_difference": 0.135, "mean_absolute_difference_as_percent_of_the_mean_size": 8.9, "mean_absolute_difference_in_changes_between_members_as_percent_of_their_mean_size": 4.5}, "RPBE against r²SCAN+rVV10": {"on_each_member's_sign": {"agree": 2, "disagree": 0}, "on_each_pair's_order": {"agree": 1, "disagree": 0}, "mean_difference": 0.595, "mean_absolute_difference_as_percent_of_the_mean_size": 39.3, "mean_absolute_difference_in_changes_between_members_as_percent_of_their_mean_size": 43.3}}}, {"quantity": "the energy of the whole removal from the bulk crystal, in eV", "methods_and_checks": ["A model of a step in thermal atomic layer etching. Materials and reagents are varied systematically, so this pair needn't be a known or workable etch. Each value is the energy of its equation's right side less the left, so a large positive one is a very unfavourable step. What isn't in square brackets is a gas. Each gas is the one written molecule, though some would condense or form dimers, as those of Al and Ga do strongly. Plane-wave PAW DFT, with no zero-point terms. Learned potentials proposed the structures, r²SCAN+rVV10 converged them, and any other method is a single point on those. RPBE has no dispersion term, so can put a state that dispersion binds, as it does a large adsorbed molecule, far too high. This sort of step hasn't been checked against measurements on surfaces. With two or more ligands on the atom, one search alone can miss a far lower form. "], "members": [{"member": "1", "note": "[Pb's share of the crystal] + NH₃ → PbF₂(NH₃). Its own record lists a doubt.", "r²SCAN+rVV10": 1.59, "HSE06-D3(BJ)": 1.55, "rev-vdW-DF2": 1.41, "RPBE": 0.76, "ωB97M-V": 1.6}, {"member": "2", "note": "[Pb's share of the crystal] + 2 NH₃ → PbF₂(NH₃)₂. Its own record lists a doubt.", "r²SCAN+rVV10": 0.91, "HSE06-D3(BJ)": 0.94, "rev-vdW-DF2": 0.83, "RPBE": 0.39, "ωB97M-V": 0.96}], "agreement": {"margin": 0.03, "all methods but RPBE": {"on_each_member's_sign": {"agree": 2, "disagree": 0}, "on_each_pair's_order": {"agree": 1, "disagree": 0}}, "all methods": {"on_each_member's_sign": {"agree": 2, "disagree": 0}, "on_each_pair's_order": {"agree": 1, "disagree": 0}}, "HSE06-D3(BJ) against r²SCAN+rVV10": {"on_each_member's_sign": {"agree": 2, "disagree": 0}, "on_each_pair's_order": {"agree": 1, "disagree": 0}, "mean_difference": -0.005, "mean_absolute_difference_as_percent_of_the_mean_size": 2.8, "mean_absolute_difference_in_changes_between_members_as_percent_of_their_mean_size": 10.3}, "rev-vdW-DF2 against r²SCAN+rVV10": {"on_each_member's_sign": {"agree": 2, "disagree": 0}, "on_each_pair's_order": {"agree": 1, "disagree": 0}, "mean_difference": -0.13, "mean_absolute_difference_as_percent_of_the_mean_size": 10.4, "mean_absolute_difference_in_changes_between_members_as_percent_of_their_mean_size": 14.7}, "ωB97M-V against r²SCAN+rVV10": {"on_each_member's_sign": {"agree": 2, "disagree": 0}, "on_each_pair's_order": {"agree": 1, "disagree": 0}, "mean_difference": 0.03, "mean_absolute_difference_as_percent_of_the_mean_size": 2.4, "mean_absolute_difference_in_changes_between_members_as_percent_of_their_mean_size": 5.9}, "RPBE against r²SCAN+rVV10": {"on_each_member's_sign": {"agree": 2, "disagree": 0}, "on_each_pair's_order": {"agree": 1, "disagree": 0}, "mean_difference": -0.675, "mean_absolute_difference_as_percent_of_the_mean_size": 54.0, "mean_absolute_difference_in_changes_between_members_as_percent_of_their_mean_size": 45.6}}}]}